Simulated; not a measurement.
{"subject": "Diffusion of Ti along the Σ3 (112)[1-10] symmetric tilt boundary of Mo (bcc)", "series": ["Solutes and the host's own atoms diffusing along the Σ3 (112)[1-10] symmetric tilt boundary of Mo (bcc), in which the moving element changes", "Diffusion of Ti along grain boundaries of Mo (bcc), in which the boundary changes", "Diffusion of Ti along the Σ3 (112)[1-10] symmetric tilt boundary of metals, in which the host changes"], "method": "Plane-wave PAW r²SCAN, at a cutoff of 450 eV, with no spin–orbit coupling, zero-point energy, tunnelling or entropy. The periodic cell has 120 sites and one defect, 8.9 Å from its images. Its size is fixed, as are the atoms at its second boundary, 12.9 Å away. The perfect crystal's cell has 128 sites, and meshes that are about as dense. A learned potential proposed the defect's forms and the hops between them, some of several atoms at once, within about 4.5 Å of the boundary. An optimiser of ours then relaxed on r²SCAN's forces the forms that might be lowest, and the forms and saddles of the lowest routes, aiming at 0.03 eV/Å, on 6 k-points and with a Gaussian smearing of 0.25 eV. Those runs had no spin. Hops in which atoms pass from site to site in a ring round the cell were left out. Each relaxed hop was traced from end to end, in steps that move no atom by more than about 1 Å, so a short one may have no points but its ends and its top. No frequencies were calculated. Each energy is a single point on 30 k-points, with a search for lower electronic states, extrapolated from a smearing of 0.15 eV. There the program solves a few k-points and interpolates to the rest, and the search's trials take a coarser mesh. The other methods are such single points on r²SCAN's deciding structures, on 30 k-points, scaled to their own volume of Mo: PBEsol (330 eV, lengths × 0.9932) and RPBE (330 eV, lengths × 1.008). Lengths, charges and moments are r²SCAN's. A route is a chain of hops that carries Ti on without end, at least partly along the named direction, and its migration barrier is its highest point over that defect's lowest form. A guest and its vacancy or extra atom travel together, within about half the cell's width, so routes on which they part are left out. Each activation energy counts from the lowest state in its own cell, so where the boundary binds the mover it can have a higher one than the crystal and still carry more. An activation energy adds the cost of forming that defect from the lowest state of Ti in the same cell, with the host's atoms taken from or given to the perfect crystal.", "known_errors": "In random cases without a gap, a second search, twice as hard and on another potential, changed the easiest direction's value by 0.03 eV on average (2% of the mean value), and by over 0.1 eV in 4 of 32, and the other direction's by 0.02 eV on average (1% of the mean value), and by over 0.1 eV in 3 of 32. In tests, mostly of metals' grain boundaries, a new search in a cell of about twice the area changed the easiest direction's value by 0.15 eV on average (8% of the mean value), and by over 0.1 eV in 7 of 12, and the other direction's by 0.13 eV on average (6% of the mean value), and by over 0.1 eV in 3 of 11. One ordered boundary or interface at 0 K isn't a real one, which is more disordered and has many routes.", "lab_check": "This sort missed its lab check, of activation energies in metals. Differences between guests in one metal were off by 0.41 eV, or 148% of their measured size. Differences between metals' self-diffusion were off by 0.50 eV, or 54% of their measured size. Most guests' measurements are of the triple product, which includes segregation, and were compared with the route's top over the guest in the perfect crystal. The median of three of our higher-energy boundaries stood for a polycrystal. Each was taken in its easiest direction, though a real polycrystal needs the harder ones too.", "clean_boundary": {"method": "r²SCAN", "crystal": "bcc", "sigma": 3, "disorientation_deg": 60.0, "energy_J_m2": 0.627, "excess_volume_A": 0.07, "work_of_separation_J_m2": 5.64, "roomiest_hole_radius_A": 1.95, "roomiest_hole_radius_in_the_bulk_A": 1.76, "repeat_in_coincidence_cells": 1, "found_by": "A search of 3,682 trials on interatomic potentials, ranked by the learned PET-MAD, varied the grains' slide, the boundary's number of atoms and its repeat, at the crystal's composition. r²SCAN relaxed the lowest candidates, and this is the lowest of those that ended soundly, or the simplest that ties with it."}, "in_the_perfect_crystal": [{"defect": "Ti on a site", "searched": {"PET-MAD": {"starts": 5, "forms": 1}, "r²SCAN": {"forms": 1}}, "forms": [{"form": "A", "Ti": {"neighbours_A": {"Mo": [2.74, 2.74, 2.74, 2.74, 2.74, 2.74, 2.74, 2.74, 3.14, 3.14, 3.14, 3.14, 3.14, 3.14]}, "next_atom_beyond_those_A": 4.46, "Voronoi_volume_A3": 15.8, "from_the_nearest_Mo_site_A": 0.0, "Bader_charge_e": 1.2}, "over_the_lowest_form_eV": {"r²SCAN": 0.0}}], "lowest_form_over_the_lowest_state_of_Ti_here_eV": {"r²SCAN": 0.0, "PBEsol": 0.0, "RPBE": 0.0}}, {"defect": "Ti in place of Mo, with one Mo vacancy", "searched": {"PET-MAD": {"starts": 25, "forms": 8, "paths": 19}, "r²SCAN": {"forms": 7, "paths": 3}}, "forms": [{"form": "A", "Ti": {"neighbours_A": {"Mo": [2.74, 2.74, 2.74, 2.74, 2.74, 2.74, 2.75, 2.75, 3.14, 3.14, 3.14, 3.14, 3.15, 3.15]}, "next_atom_beyond_those_A": 4.46, "Voronoi_volume_A3": 15.8, "from_the_nearest_Mo_site_A": 0.0, "Bader_charge_e": 1.21}, "emptiest_Mo_site_before_it_was_emptied": {"neighbours_A": {"Mo": [2.73, 2.73, 2.73, 2.73, 2.73, 2.73, 2.73, 2.73, 3.15, 3.15, 3.15, 3.15, 3.15, 3.15]}, "next_atom_beyond_those_A": 4.46, "Voronoi_volume_A3": 15.6}, "nearest_atom_to_that_site_now_A": 2.71, "Ti_to_that_A": 6.86, "over_the_lowest_form_eV": {"r²SCAN": 0.0}}, {"form": "B", "Ti": {"neighbours_A": {"Mo": [2.74, 2.74, 2.74, 2.74, 2.74, 2.74, 2.74, 2.74, 3.14, 3.14, 3.14, 3.14, 3.17, 3.17]}, "next_atom_beyond_those_A": 4.46, "Voronoi_volume_A3": 15.8, "from_the_nearest_Mo_site_A": 0.0, "Bader_charge_e": 1.19}, "emptiest_Mo_site_before_it_was_emptied": {"neighbours_A": {"Mo": [2.73, 2.73, 2.73, 2.73, 2.73, 2.73, 2.73, 2.73, 3.15, 3.15, 3.15, 3.15, 3.15, 3.15]}, "next_atom_beyond_those_A": 4.46, "Voronoi_volume_A3": 15.6}, "nearest_atom_to_that_site_now_A": 2.71, "Ti_to_that_A": 6.3, "over_the_lowest_form_eV": {"r²SCAN": 0.02}}, {"form": "C", "Ti": {"neighbours_A": {"Mo": [2.74, 2.74, 2.74, 2.74, 2.74, 2.74, 2.75, 2.75, 3.13, 3.13, 3.13, 3.13, 3.15, 3.15]}, "next_atom_beyond_those_A": 4.45, "Voronoi_volume_A3": 15.8, "from_the_nearest_Mo_site_A": 0.01, "Bader_charge_e": 1.21}, "emptiest_Mo_site_before_it_was_emptied": {"neighbours_A": {"Mo": [2.73, 2.73, 2.73, 2.73, 2.73, 2.73, 2.73, 2.73, 3.15, 3.15, 3.15, 3.15, 3.15, 3.15]}, "next_atom_beyond_those_A": 4.46, "Voronoi_volume_A3": 15.6}, "nearest_atom_to_that_site_now_A": 2.7, "Ti_to_that_A": 4.45, "over_the_lowest_form_eV": {"r²SCAN": 0.05}}, {"form": "D", "Ti": {"neighbours_A": {"Mo": [2.72, 2.72, 2.72, 2.76, 2.76, 2.76, 2.82, 3.09, 3.09, 3.09, 3.18, 3.18, 3.18]}, "next_atom_beyond_those_A": 4.36, "Voronoi_volume_A3": 17.5, "from_the_nearest_Mo_site_A": 0.09, "Bader_charge_e": 1.21}, "emptiest_Mo_site_before_it_was_emptied": {"neighbours_A": {"Mo": [2.73, 2.73, 2.73, 2.73, 2.73, 2.73, 2.73, 2.73, 3.15, 3.15, 3.15, 3.15, 3.15, 3.15]}, "next_atom_beyond_those_A": 4.46, "Voronoi_volume_A3": 15.6}, "nearest_atom_to_that_site_now_A": 2.64, "Ti_to_that_A": 2.64, "over_the_lowest_form_eV": {"r²SCAN": 0.14}}], "lowest_form_over_the_lowest_state_of_Ti_here_eV": {"r²SCAN": 3.07, "PBEsol": 2.99, "RPBE": 2.77}, "main_hops": [{"hop": 1, "between_forms": ["D", "D"], "atoms_that_move_A": [["Ti", 2.55]], "Ti_at_the_top": {"neighbours_A": {"Mo": [2.69, 2.69, 2.69, 2.69, 2.69, 2.69]}, "next_atom_beyond_those_A": 3.38, "Voronoi_volume_A3": 19.6, "Bader_charge_e": 1.18}, "top_over_its_two_ends_eV": {"r²SCAN": [1.12, 1.12]}, "top_over_the_lowest_form_eV": {"r²SCAN": 1.26}}, {"hop": 2, "between_forms": ["C", "D"], "atoms_that_move_A": [["Mo", 2.68]], "Mo_at_the_top": {"neighbours_A": {"Mo": [2.65, 2.65, 2.66, 2.69, 2.69, 2.7]}, "next_atom_beyond_those_A": 3.22, "Voronoi_volume_A3": 19.3, "Bader_charge_e": 0.09}, "top_over_its_two_ends_eV": {"r²SCAN": [1.44, 1.35]}, "top_over_the_lowest_form_eV": {"r²SCAN": 1.49}}], "lowest_route_in_any_direction": {"hops_in_a_repeat": 7, "repeat_A": 2.74, "highest_hop": 2, "migration_barrier_eV": {"r²SCAN": 1.49, "PBEsol": 1.4, "RPBE": 1.32}}}, {"defect": "Ti as an interstitial, or on a site beside an interstitial Mo atom", "not_calculated": "The learned potential put this defect's forms, and any routes that it found, over 1 eV above another's."}], "at_the_boundary": [{"defect": "Ti on a site", "searched": {"PET-MAD": {"starts": 20, "forms": 4}, "r²SCAN": {"forms": 4}}, "forms": [{"form": "A", "Ti": {"height_A": 3.9, "neighbours_A": {"Mo": [2.71, 2.74, 2.74, 2.74, 2.74, 2.75, 2.75, 2.75, 3.1, 3.13, 3.13, 3.14, 3.14, 3.14]}, "next_atom_beyond_those_A": 4.44, "Voronoi_volume_A3": 15.7, "from_the_nearest_Mo_site_A": 0.01, "Bader_charge_e": 1.21}, "over_the_lowest_form_eV": {"r²SCAN": 0.0}}, {"form": "B", "Ti": {"height_A": 0.0, "neighbours_A": {"Mo": [2.75, 2.76, 2.77, 2.77, 2.78, 2.78, 2.79, 2.79, 3.16, 3.16, 3.16, 3.16, 3.18, 3.19]}, "next_atom_beyond_those_A": 4.45, "Voronoi_volume_A3": 16.3, "from_the_nearest_Mo_site_A": 0.02, "Bader_charge_e": 1.21}, "over_the_lowest_form_eV": {"r²SCAN": 0.01}}, {"form": "C", "Ti": {"height_A": 2.62, "neighbours_A": {"Mo": [2.73, 2.73, 2.73, 2.73, 2.75, 2.75, 2.76, 2.79, 3.12, 3.12, 3.14, 3.14, 3.15, 3.16]}, "next_atom_beyond_those_A": 4.43, "Voronoi_volume_A3": 15.8, "from_the_nearest_Mo_site_A": 0.03, "Bader_charge_e": 1.2}, "over_the_lowest_form_eV": {"r²SCAN": 0.05}}], "lowest_form_over_the_lowest_state_of_Ti_here_eV": {"r²SCAN": 0.0, "PBEsol": 0.0, "RPBE": 0.0}}, {"defect": "Ti in place of Mo, with one Mo vacancy", "searched": {"PET-MAD": {"starts": 111, "forms": 89, "paths": 209}, "r²SCAN": {"forms": 26, "paths": 16, "further_tops_looked_at": 5}}, "forms": [{"form": "A", "Ti": {"height_A": 3.87, "neighbours_A": {"Mo": [2.69, 2.73, 2.74, 2.74, 2.75, 2.75, 2.75, 2.77, 3.11, 3.14, 3.14, 3.14, 3.14, 3.15]}, "next_atom_beyond_those_A": 4.4, "Voronoi_volume_A3": 15.7, "from_the_nearest_Mo_site_A": 0.03, "Bader_charge_e": 1.2}, "emptiest_Mo_site_before_it_was_emptied": {"height_A": 1.36, "neighbours_A": {"Mo": [2.69, 2.71, 2.71, 2.72, 2.73, 2.73, 2.77, 2.77, 3.13, 3.14, 3.14, 3.17, 3.17]}, "next_atom_beyond_those_A": 3.85, "Voronoi_volume_A3": 15.9}, "nearest_atom_to_that_site_now_A": 2.57, "Ti_to_that_A": 5.2, "over_the_lowest_form_eV": {"r²SCAN": 0.0}}, {"form": "B", "Ti": {"height_A": 3.88, "neighbours_A": {"Mo": [2.67, 2.74, 2.74, 2.74, 2.75, 2.75, 2.76, 2.76, 3.11, 3.13, 3.14, 3.14, 3.14, 3.14]}, "next_atom_beyond_those_A": 4.45, "Voronoi_volume_A3": 15.7, "from_the_nearest_Mo_site_A": 0.02, "Bader_charge_e": 1.21}, "emptiest_Mo_site_before_it_was_emptied": {"height_A": 1.36, "neighbours_A": {"Mo": [2.69, 2.71, 2.71, 2.72, 2.73, 2.73, 2.77, 2.77, 3.13, 3.14, 3.14, 3.17, 3.17]}, "next_atom_beyond_those_A": 3.85, "Voronoi_volume_A3": 15.9}, "nearest_atom_to_that_site_now_A": 2.57, "Ti_to_that_A": 5.19, "over_the_lowest_form_eV": {"r²SCAN": 0.03}}, {"form": "C", "Ti": {"height_A": 2.59, "neighbours_A": {"Mo": [2.73, 2.73, 2.73, 2.74, 2.75, 2.76, 2.78, 2.79, 3.1, 3.13, 3.14, 3.14, 3.15, 3.15]}, "next_atom_beyond_those_A": 4.42, "Voronoi_volume_A3": 15.9, "from_the_nearest_Mo_site_A": 0.04, "Bader_charge_e": 1.21}, "emptiest_Mo_site_before_it_was_emptied": {"height_A": 1.36, "neighbours_A": {"Mo": [2.69, 2.71, 2.71, 2.72, 2.73, 2.73, 2.77, 2.77, 3.13, 3.14, 3.14, 3.17, 3.17]}, "next_atom_beyond_those_A": 3.85, "Voronoi_volume_A3": 15.9}, "nearest_atom_to_that_site_now_A": 2.56, "Ti_to_that_A": 4.6, "over_the_lowest_form_eV": {"r²SCAN": 0.05}}, {"form": "D", "Ti": {"height_A": 1.33, "neighbours_A": {"Mo": [2.67, 2.67, 2.67, 2.82, 2.89, 2.89, 2.97, 2.98, 2.99, 2.99]}, "next_atom_beyond_those_A": 3.3, "Voronoi_volume_A3": 18.1, "from_the_nearest_Mo_site_A": 0.32, "Bader_charge_e": 1.19}, "emptiest_Mo_site_before_it_was_emptied": {"height_A": 1.36, "neighbours_A": {"Mo": [2.69, 2.71, 2.71, 2.72, 2.73, 2.73, 2.77, 2.77, 3.13, 3.14, 3.14, 3.17, 3.17]}, "next_atom_beyond_those_A": 3.85, "Voronoi_volume_A3": 15.9}, "nearest_atom_to_that_site_now_A": 2.41, "Ti_to_that_A": 2.41, "over_the_lowest_form_eV": {"r²SCAN": 0.06}}, {"form": "E", "Ti": {"height_A": 2.56, "neighbours_A": {"Mo": [2.72, 2.73, 2.73, 2.75, 2.75, 2.77, 2.84, 3.07, 3.08, 3.1, 3.16, 3.19, 3.19]}, "next_atom_beyond_those_A": 4.3, "Voronoi_volume_A3": 17.6, "from_the_nearest_Mo_site_A": 0.1, "Bader_charge_e": 1.2}, "emptiest_Mo_site_before_it_was_emptied": {"height_A": 1.36, "neighbours_A": {"Mo": [2.69, 2.71, 2.71, 2.72, 2.73, 2.73, 2.77, 2.77, 3.13, 3.14, 3.14, 3.17, 3.17]}, "next_atom_beyond_those_A": 3.85, "Voronoi_volume_A3": 15.9}, "nearest_atom_to_that_site_now_A": 2.56, "Ti_to_that_A": 2.61, "over_the_lowest_form_eV": {"r²SCAN": 0.14}}, {"form": "F", "Ti": {"height_A": 1.35, "neighbours_A": {"Mo": [2.71, 2.71, 2.71, 2.72, 2.74, 2.76, 2.81, 2.81, 3.09, 3.13, 3.14, 3.15, 3.15]}, "next_atom_beyond_those_A": 3.8, "Voronoi_volume_A3": 16.0, "from_the_nearest_Mo_site_A": 0.05, "Bader_charge_e": 1.17}, "emptiest_Mo_site_before_it_was_emptied": {"height_A": 1.36, "neighbours_A": {"Mo": [2.69, 2.71, 2.71, 2.72, 2.73, 2.73, 2.77, 2.77, 3.13, 3.14, 3.14, 3.17, 3.17]}, "next_atom_beyond_those_A": 3.85, "Voronoi_volume_A3": 15.9}, "nearest_atom_to_that_site_now_A": 2.57, "Ti_to_that_A": 5.9, "over_the_lowest_form_eV": {"r²SCAN": 0.14}}, {"form": "G", "Ti": {"height_A": 1.34, "neighbours_A": {"Mo": [2.69, 2.7, 2.75, 2.75, 2.78, 2.78, 2.83, 3.08, 3.09, 3.15, 3.18, 3.19]}, "next_atom_beyond_those_A": 3.69, "Voronoi_volume_A3": 17.9, "from_the_nearest_Mo_site_A": 0.07, "Bader_charge_e": 1.2}, "emptiest_Mo_site_before_it_was_emptied": {"height_A": 1.36, "neighbours_A": {"Mo": [2.69, 2.71, 2.71, 2.72, 2.73, 2.73, 2.77, 2.77, 3.13, 3.14, 3.14, 3.17, 3.17]}, "next_atom_beyond_those_A": 3.85, "Voronoi_volume_A3": 15.9}, "nearest_atom_to_that_site_now_A": 2.56, "Ti_to_that_A": 2.66, "over_the_lowest_form_eV": {"r²SCAN": 0.14}}, {"form": "H", "Ti": {"height_A": 1.34, "neighbours_A": {"Mo": [2.7, 2.72, 2.72, 2.73, 2.73, 2.8, 2.8, 2.83, 3.09, 3.11, 3.12, 3.16, 3.16]}, "next_atom_beyond_those_A": 3.73, "Voronoi_volume_A3": 16.1, "from_the_nearest_Mo_site_A": 0.07, "Bader_charge_e": 1.17}, "emptiest_Mo_site_before_it_was_emptied": {"height_A": 1.36, "neighbours_A": {"Mo": [2.69, 2.71, 2.71, 2.72, 2.73, 2.73, 2.77, 2.77, 3.13, 3.14, 3.14, 3.17, 3.17]}, "next_atom_beyond_those_A": 3.85, "Voronoi_volume_A3": 15.9}, "nearest_atom_to_that_site_now_A": 2.56, "Ti_to_that_A": 5.18, "over_the_lowest_form_eV": {"r²SCAN": 0.17}}, {"form": "I", "Ti": {"height_A": 1.34, "neighbours_A": {"Mo": [2.7, 2.7, 2.71, 2.74, 2.79, 2.8, 2.8, 2.8, 3.07, 3.1, 3.1, 3.18, 3.18]}, "next_atom_beyond_those_A": 3.7, "Voronoi_volume_A3": 16.1, "from_the_nearest_Mo_site_A": 0.1, "Bader_charge_e": 1.17}, "emptiest_Mo_site_before_it_was_emptied": {"height_A": 1.36, "neighbours_A": {"Mo": [2.69, 2.71, 2.71, 2.72, 2.73, 2.73, 2.77, 2.77, 3.13, 3.14, 3.14, 3.17, 3.17]}, "next_atom_beyond_those_A": 3.85, "Voronoi_volume_A3": 15.9}, "nearest_atom_to_that_site_now_A": 2.57, "Ti_to_that_A": 5.27, "over_the_lowest_form_eV": {"r²SCAN": 0.19}}, {"form": "J", "Ti": {"height_A": 1.39, "neighbours_A": {"Mo": [2.69, 2.73, 2.73, 2.74, 2.83, 2.84, 2.95, 2.99, 3.0, 3.12, 3.12, 3.26]}, "next_atom_beyond_those_A": 3.65, "Voronoi_volume_A3": 18.1, "from_the_nearest_Mo_site_A": 0.21, "Bader_charge_e": 1.19}, "emptiest_Mo_site_before_it_was_emptied": {"height_A": 2.61, "neighbours_A": {"Mo": [2.71, 2.71, 2.72, 2.73, 2.73, 2.73, 2.73, 2.76, 3.14, 3.14, 3.14, 3.14, 3.15, 3.19]}, "next_atom_beyond_those_A": 4.44, "Voronoi_volume_A3": 15.6}, "nearest_atom_to_that_site_now_A": 2.56, "Ti_to_that_A": 2.56, "over_the_lowest_form_eV": {"r²SCAN": 0.57}}, {"form": "K", "Ti": {"height_A": 1.35, "neighbours_A": {"Mo": [2.69, 2.71, 2.72, 2.74, 2.74, 2.81, 2.83, 2.84, 3.07, 3.09, 3.09, 3.16, 3.19]}, "next_atom_beyond_those_A": 3.68, "Voronoi_volume_A3": 16.1, "from_the_nearest_Mo_site_A": 0.12, "Bader_charge_e": 1.18}, "emptiest_Mo_site_before_it_was_emptied": {"height_A": 2.61, "neighbours_A": {"Mo": [2.71, 2.71, 2.72, 2.73, 2.73, 2.73, 2.73, 2.76, 3.14, 3.14, 3.14, 3.14, 3.15, 3.19]}, "next_atom_beyond_those_A": 4.44, "Voronoi_volume_A3": 15.6}, "nearest_atom_to_that_site_now_A": 2.61, "Ti_to_that_A": 4.34, "over_the_lowest_form_eV": {"r²SCAN": 0.57}}], "lowest_form_over_the_lowest_state_of_Ti_here_eV": {"r²SCAN": 2.71, "PBEsol": 2.7, "RPBE": 2.47}, "main_hops": [{"hop": 1, "between_forms": ["D", "G"], "atoms_that_move_A": [["Ti", 2.34]], "Ti_at_the_top": {"height_A": 1.28, "neighbours_A": {"Mo": [2.66, 2.66, 2.67, 2.77, 2.77, 2.82, 3.02, 3.2, 3.2]}, "next_atom_beyond_those_A": 3.61, "Voronoi_volume_A3": 19.5, "Bader_charge_e": 1.18}, "top_over_its_two_ends_eV": {"r²SCAN": [0.67, 0.59]}, "top_over_the_lowest_form_eV": {"r²SCAN": 0.73}}, {"hop": 2, "between_forms": ["E", "J"], "atoms_that_move_A": [["Ti", 2.46]], "Ti_at_the_top": {"height_A": 1.92, "neighbours_A": {"Mo": [2.66, 2.69, 2.7, 2.7, 2.71, 2.71]}, "next_atom_beyond_those_A": 3.32, "Voronoi_volume_A3": 19.5, "Bader_charge_e": 1.17}, "top_over_its_two_ends_eV": {"r²SCAN": [1.02, 0.59]}, "top_over_the_lowest_form_eV": {"r²SCAN": 1.15}}, {"hop": 3, "between_forms": ["one that isn't listed", "one that isn't listed"], "atoms_that_move_A": [["Mo", 2.67]], "Mo_at_the_top": {"height_A": 1.31, "neighbours_A": {"Mo": [2.63, 2.65, 2.65, 2.77, 2.78, 2.82, 3.05, 3.13, 3.13]}, "next_atom_beyond_those_A": 3.56, "Voronoi_volume_A3": 19.1, "Bader_charge_e": 0.08}, "top_over_the_lowest_form_eV": {"r²SCAN": 1.25}}, {"hop": 4, "between_forms": ["G", "H"], "atoms_that_move_A": [["Mo", 2.61]], "Mo_at_the_top": {"height_A": 1.31, "neighbours_A": {"Mo": [2.63, 2.65, 2.66, 2.76, 2.77, 2.81, 3.08, 3.13, 3.13]}, "next_atom_beyond_those_A": 3.57, "Voronoi_volume_A3": 19.2, "Bader_charge_e": 0.06}, "top_over_its_two_ends_eV": {"r²SCAN": [1.13, 1.1]}, "top_over_the_lowest_form_eV": {"r²SCAN": 1.27}}, {"hop": 5, "between_forms": ["one that isn't listed", "F"], "atoms_that_move_A": [["Mo", 2.68]], "Mo_at_the_top": {"height_A": 1.3, "neighbours_A": {"Mo": [2.63, 2.65, 2.66, 2.78, 2.78, 2.81, 3.06, 3.11, 3.12]}, "next_atom_beyond_those_A": 3.59, "Voronoi_volume_A3": 19.2, "Bader_charge_e": 0.09}, "top_over_the_lowest_form_eV": {"r²SCAN": 1.28}}, {"hop": 6, "between_forms": ["I", "F"], "atoms_that_move_A": [["Mo", 2.43]], "Mo_at_the_top": {"height_A": 0.26, "neighbours_A": {"Mo": [2.6, 2.6, 2.74, 2.75, 2.83, 2.98, 3.04]}, "next_atom_beyond_those_A": 3.27, "Voronoi_volume_A3": 19.7, "Bader_charge_e": 0.16}, "top_over_its_two_ends_eV": {"r²SCAN": [1.11, 1.16]}, "top_over_the_lowest_form_eV": {"r²SCAN": 1.3}}, {"hop": 7, "between_forms": ["one that isn't listed", "C"], "atoms_that_move_A": [["Mo", 2.63]], "Mo_at_the_top": {"height_A": 1.77, "neighbours_A": {"Mo": [2.64, 2.66, 2.69, 2.7, 2.73, 2.73]}, "next_atom_beyond_those_A": 3.13, "Voronoi_volume_A3": 19.1, "Bader_charge_e": 0.09}, "top_over_the_lowest_form_eV": {"r²SCAN": 1.39}}, {"hop": 8, "between_forms": ["D", "K"], "atoms_that_move_A": [["Mo", 2.58]], "Mo_at_the_top": {"height_A": 1.75, "neighbours_A": {"Mo": [2.63, 2.67, 2.68, 2.73, 2.74, 2.74]}, "next_atom_beyond_those_A": 3.09, "Voronoi_volume_A3": 19.1, "Bader_charge_e": 0.03}, "top_over_its_two_ends_eV": {"r²SCAN": [1.35, 0.84]}, "top_over_the_lowest_form_eV": {"r²SCAN": 1.41}}, {"hop": 9, "between_forms": ["one that isn't listed", "J"], "atoms_that_move_A": [["Mo", 2.6]], "Mo_at_the_top": {"height_A": 2.09, "neighbours_A": {"Mo": [2.63, 2.65, 2.69, 2.71, 2.71, 2.72]}, "next_atom_beyond_those_A": 3.13, "Voronoi_volume_A3": 19.1, "Bader_charge_e": 0.05}, "top_over_the_lowest_form_eV": {"r²SCAN": 1.43}}, {"hop": 10, "between_forms": ["K", "H"], "atoms_that_move_A": [["Mo", 2.63]], "Mo_at_the_top": {"height_A": 1.77, "neighbours_A": {"Mo": [2.63, 2.66, 2.68, 2.72, 2.72, 2.72]}, "next_atom_beyond_those_A": 3.15, "Voronoi_volume_A3": 19.1, "Bader_charge_e": 0.1}, "top_over_its_two_ends_eV": {"r²SCAN": [0.86, 1.26]}, "top_over_the_lowest_form_eV": {"r²SCAN": 1.43}}], "lowest_route_along_[1-10]": {"hops_in_a_repeat": 14, "repeat_A": {"[1-10]": 4.46, "[11-1]": 0.0}, "highest_hop": 10, "migration_barrier_eV": {"r²SCAN": 1.43, "PBEsol": 1.37, "RPBE": 1.29}}, "lowest_route_along_[11-1]": {"hops_in_a_repeat": 9, "repeat_A": {"[1-10]": 0.0, "[11-1]": 2.73}, "highest_hop": 6, "migration_barrier_eV": {"r²SCAN": 1.3, "PBEsol": 1.23, "RPBE": 1.16}}}, {"defect": "Ti as an interstitial, or on a site beside an interstitial Mo atom", "not_calculated": "The learned potential put this defect's forms, and any routes that it found, over 1 eV above another's."}], "result": {"in the perfect crystal": {"carried_in_r²SCAN_by": "Ti in place of Mo, with one Mo vacancy", "activation_energy_eV": {"r²SCAN": 4.56, "PBEsol": 4.38, "RPBE": 4.09}}, "along [1-10]": {"carried_in_r²SCAN_by": "Ti in place of Mo, with one Mo vacancy", "activation_energy_eV": {"r²SCAN": 4.14, "PBEsol": 4.07, "RPBE": 3.76}}, "along [11-1]": {"carried_in_r²SCAN_by": "Ti in place of Mo, with one Mo vacancy", "activation_energy_eV": {"r²SCAN": 4.0, "PBEsol": 3.93, "RPBE": 3.63}}, "segregation_energy_eV_negative_if_bound": {"r²SCAN": 0.12, "PBEsol": 0.11, "RPBE": 0.11}, "easiest_top_over_the_lowest_state_in_the_perfect_crystal_eV": {"r²SCAN": 4.12, "PBEsol": 4.04, "RPBE": 3.74}, "easiest_direction_less_the_perfect_crystal_eV": {"r²SCAN": -0.56, "PBEsol": -0.45, "RPBE": -0.46}, "agreement": "The methods agree on the sign. In r²SCAN, PBEsol and RPBE the activation energy is lower along the boundary. They span 0.11 eV, or 20% of the largest.", "with_the_segregation_energy_counted": {"about": "That difference plus the segregation energy is the change in the activation energy of the flux of Ti, while it's dilute and in equilibrium with the perfect crystal. A strongly bound one soon fills its sites, and then gains less.", "easiest_direction_less_the_perfect_crystal_eV": {"r²SCAN": -0.44, "PBEsol": -0.34, "RPBE": -0.35}, "agreement": "The methods agree on the sign. In r²SCAN, PBEsol and RPBE that flux has a lower activation energy along the boundary. They span 0.10 eV, or 23% of the largest."}, "log10_rates": {"about": "The common logarithm of (kT/h) exp(−E/kT), per second, with that activation energy as E. The prefactor is assumed, and entropies and correlation are left out, so it may be off by a few powers of ten.", "at_100_C": {"easiest direction": {"r²SCAN": -41.1, "PBEsol": -40.2, "RPBE": -36.1, "spread": 5.0}, "perfect crystal": {"r²SCAN": -48.7, "PBEsol": -46.3, "RPBE": -42.3, "spread": 6.4}}, "at_400_C": {"easiest direction": {"r²SCAN": -16.8, "PBEsol": -16.3, "RPBE": -14.0, "spread": 2.8}, "perfect crystal": {"r²SCAN": -21.0, "PBEsol": -19.6, "RPBE": -17.5, "spread": 3.5}}}}, "structures": {"of": "Ti in place of Mo, with one Mo vacancy, at the boundary, relaxed in r²SCAN", "cell_A": [[8.9117, 0.0, 0.0], [4.4559, 8.186, 0.0], [0.0, 0.0, 25.8702]], "boundary_at_z_A": 12.94, "symbols": "Mo Mo Mo Mo Mo Mo Mo Mo Mo Mo Mo Mo Mo Mo Mo Mo Mo Mo Mo Mo Mo Mo Mo Mo Mo Mo Mo Mo Mo Mo Mo Mo Mo Mo Mo Mo Mo Mo Mo Mo Mo Mo Mo Mo Mo Mo Mo Mo Mo Mo Mo Mo Mo Mo Mo Mo Mo Mo Mo Mo Mo Mo Mo Mo Mo Mo Mo Mo Mo Mo Mo Mo Mo Mo Mo Mo Mo Mo Mo Mo Mo Mo Mo Mo Mo Mo Mo Mo Mo Mo Mo Mo Mo Mo Mo Mo Mo Mo Mo Mo Mo Mo Mo Mo Mo Mo Mo Mo Mo Mo Mo Mo Mo Mo Mo Mo Mo Mo Ti", "lowest_form_A": [[2.23, 0.47, 0.0], [0.0, 2.27, 1.36], [0.0, 2.27, 24.51], [6.68, 0.47, 0.0], [4.46, 2.27, 1.36], [4.46, 2.27, 24.51], [6.68, 3.2, 0.0], [4.46, 5.0, 1.36], [4.46, 5.0, 24.51], [6.68, 5.92, 0.0], [4.46, 7.73, 1.36], [4.46, 7.73, 24.51], [11.14, 3.2, 0.0], [8.91, 5.0, 1.36], [8.91, 5.0, 24.51], [11.14, 5.92, 0.0], [8.91, 7.73, 1.36], [8.91, 7.73, 24.51], [2.23, 1.37, 2.62], [-0.0, 0.45, 3.91], [2.24, 2.28, 5.19], [-0.0, 1.36, 6.48], [2.21, 0.47, 7.78], [2.24, 1.35, 10.33], [-0.01, 0.43, 11.56], [2.22, 2.27, 12.93], [-0.01, 0.46, 14.26], [2.22, 1.36, 15.53], [-0.0, 2.29, 16.82], [2.22, 0.46, 18.1], [-0.0, 1.36, 19.38], [2.22, 2.27, 20.68], [-0.0, 0.45, 21.96], [2.23, 1.37, 23.25], [6.68, 1.37, 2.62], [4.46, 0.45, 3.91], [6.67, 2.28, 5.19], [4.45, 1.36, 6.49], [6.69, 0.47, 7.78], [4.45, 2.28, 9.05], [6.66, 1.35, 10.33], [4.45, 0.5, 11.58], [6.67, 2.27, 12.93], [4.45, 0.44, 14.28], [6.68, 1.36, 15.53], [4.45, 2.28, 16.82], [6.68, 0.46, 18.1], [4.45, 1.36, 19.39], [6.68, 2.27, 20.68], [4.45, 0.45, 21.97], [6.68, 1.37, 23.25], [6.68, 4.1, 2.62], [4.45, 3.18, 3.91], [6.68, 5.01, 5.19], [4.45, 4.1, 6.5], [6.67, 3.2, 7.76], [4.45, 5.03, 9.07], [6.66, 4.09, 10.33], [4.45, 3.25, 11.57], [6.66, 4.99, 12.93], [4.44, 3.18, 14.27], [6.67, 4.09, 15.51], [4.45, 5.01, 16.78], [6.68, 3.19, 18.1], [4.45, 4.1, 19.39], [6.68, 5.0, 20.68], [4.45, 3.18, 21.96], [6.68, 4.1, 23.25], [6.68, 6.83, 2.62], [4.45, 5.9, 3.92], [6.68, 7.73, 5.19], [4.45, 6.82, 6.48], [6.68, 5.92, 7.78], [4.45, 7.7, 9.09], [6.66, 6.8, 10.36], [6.68, 7.72, 12.91], [4.45, 5.92, 14.14], [6.66, 6.82, 15.52], [4.45, 7.73, 16.79], [6.68, 5.92, 18.09], [4.45, 6.82, 19.39], [6.68, 7.73, 20.68], [4.45, 5.91, 21.96], [6.68, 6.83, 23.25], [11.14, 4.1, 2.62], [8.91, 3.18, 3.91], [11.13, 5.01, 5.19], [8.91, 4.08, 6.49], [11.15, 3.2, 7.76], [8.91, 5.01, 9.06], [11.15, 4.09, 10.33], [8.9, 3.15, 11.61], [11.14, 4.99, 12.93], [8.9, 3.21, 14.28], [11.14, 4.09, 15.52], [8.91, 5.02, 16.81], [11.14, 3.19, 18.1], [8.91, 4.1, 19.39], [11.14, 5.0, 20.68], [8.91, 3.18, 21.96], [11.14, 4.1, 23.25], [11.14, 6.83, 2.62], [8.91, 5.91, 3.91], [11.14, 7.73, 5.19], [8.91, 6.82, 6.48], [11.14, 5.92, 7.78], [8.91, 7.72, 9.05], [11.14, 6.8, 10.36], [8.9, 5.91, 11.56], [11.12, 7.72, 12.91], [8.9, 5.91, 14.27], [11.14, 6.82, 15.52], [8.91, 7.74, 16.81], [11.14, 5.92, 18.09], [8.91, 6.82, 19.39], [11.14, 7.73, 20.68], [8.91, 5.9, 21.96], [11.14, 6.83, 23.25], [-0.0, 2.28, 9.06]], "top_of_the_easiest_route_A": [[2.23, 0.47, 0.0], [0.0, 2.27, 1.36], [0.0, 2.27, 24.51], [6.68, 0.47, 0.0], [4.46, 2.27, 1.36], [4.46, 2.27, 24.51], [6.68, 3.2, 0.0], [4.46, 5.0, 1.36], [4.46, 5.0, 24.51], [6.68, 5.92, 0.0], [4.46, 7.73, 1.36], [4.46, 7.73, 24.51], [11.14, 3.2, 0.0], [8.91, 5.0, 1.36], [8.91, 5.0, 24.51], [11.14, 5.92, 0.0], [8.91, 7.73, 1.36], [8.91, 7.73, 24.51], [2.23, 1.38, 2.62], [-0.0, 0.46, 3.91], [2.22, 2.29, 5.2], [-0.0, 1.39, 6.48], [2.24, 0.48, 7.78], [-0.0, 2.3, 9.06], [2.23, 1.39, 10.33], [2.21, 2.23, 12.94], [-0.01, 0.4, 14.3], [2.22, 1.32, 15.54], [-0.0, 2.25, 16.81], [2.23, 0.43, 18.1], [-0.0, 1.34, 19.38], [2.22, 2.26, 20.68], [-0.0, 0.44, 21.96], [2.23, 1.36, 23.25], [6.68, 1.38, 2.62], [4.46, 0.46, 3.91], [6.68, 2.29, 5.2], [4.45, 1.38, 6.5], [6.67, 0.49, 7.78], [4.45, 2.33, 9.07], [6.67, 1.39, 10.33], [4.45, 0.54, 11.58], [6.69, 2.23, 12.94], [4.45, 0.43, 14.29], [6.68, 1.32, 15.54], [4.45, 2.27, 16.81], [6.68, 0.44, 18.09], [4.45, 1.34, 19.38], [6.69, 2.26, 20.68], [4.46, 0.44, 21.96], [6.68, 1.36, 23.25], [6.68, 4.11, 2.62], [4.45, 3.19, 3.91], [6.68, 5.02, 5.2], [4.45, 4.12, 6.49], [6.69, 3.22, 7.77], [4.45, 5.04, 9.06], [6.72, 4.13, 10.35], [4.45, 3.25, 11.57], [6.62, 4.9, 12.95], [4.45, 3.13, 14.28], [6.71, 4.06, 15.53], [4.45, 4.98, 16.81], [6.68, 3.16, 18.1], [4.45, 4.08, 19.39], [6.68, 4.99, 20.68], [4.45, 3.16, 21.96], [6.68, 4.1, 23.25], [6.68, 6.84, 2.62], [4.46, 5.92, 3.91], [6.68, 7.75, 5.2], [4.45, 6.85, 6.5], [6.69, 5.94, 7.79], [4.45, 7.76, 9.04], [6.69, 6.84, 10.38], [4.45, 5.95, 11.58], [6.68, 7.7, 12.95], [4.45, 5.87, 14.3], [6.73, 6.76, 15.5], [4.45, 7.71, 16.8], [6.68, 5.9, 18.08], [4.45, 6.8, 19.38], [6.68, 7.72, 20.68], [4.46, 5.9, 21.96], [6.68, 6.82, 23.25], [11.14, 4.11, 2.62], [8.91, 3.19, 3.91], [11.14, 5.02, 5.2], [8.91, 4.12, 6.49], [11.14, 3.22, 7.77], [8.91, 5.05, 9.08], [11.1, 4.13, 10.35], [8.91, 3.28, 11.58], [11.19, 4.9, 12.94], [8.9, 3.18, 14.28], [11.1, 4.06, 15.53], [8.91, 4.97, 16.81], [11.14, 3.16, 18.1], [8.91, 4.08, 19.38], [11.14, 4.99, 20.68], [8.91, 3.16, 21.96], [11.14, 4.1, 23.25], [11.14, 6.84, 2.62], [8.91, 5.91, 3.92], [11.14, 7.75, 5.2], [8.91, 6.85, 6.48], [11.13, 5.95, 7.78], [8.91, 7.73, 9.11], [11.12, 6.84, 10.38], [11.13, 7.7, 12.95], [8.9, 6.11, 12.67], [11.08, 6.76, 15.5], [8.91, 7.69, 16.79], [11.14, 5.9, 18.08], [8.91, 6.81, 19.39], [11.14, 7.72, 20.68], [8.91, 5.89, 21.96], [11.14, 6.82, 23.25], [-0.0, 0.53, 11.58]]}, "run_times": ["search for forms and paths on the learned potential PET-MAD, 16 runs (119 to 129 atoms): 3 to 3,904 s each on 8 vCPUs (AMD EPYC, Intel Xeon).", "search for forms and paths on the learned potential PET-MAD, 2 runs (119 to 121 atoms): 890 to 5,071 s each on 16 vCPUs (AMD EPYC).", "r²SCAN relaxations of forms, paths and saddles in the DFT code, 54 runs (119 to 128 atoms): 226 to 2,772 s each on 8 vCPUs (AMD EPYC, AMD EPYC 9755, Intel Xeon, Intel Xeon 6975P-C).", "r²SCAN single point, with a search for lower electronic states, in the DFT code, 25 runs (119 to 127 atoms): 36 to 55 s each on one H100.", "PBEsol stresses of the perfect crystal, for its lattice, in the DFT code (1 atoms): 5 s on 16 vCPUs (AMD EPYC).", "PBEsol single point, with a search for lower electronic states, in the DFT code, 9 runs (119 to 120 atoms): 21 to 31 s each on one H100.", "RPBE stresses of the perfect crystal, for its lattice, in the DFT code (1 atoms): 4 s on 16 vCPUs (AMD EPYC).", "RPBE single point, with a search for lower electronic states, in the DFT code, 9 runs (119 to 120 atoms): 21 to 27 s each on one H100.", "r²SCAN single point, with a search for lower electronic states, in the DFT code, 7 runs (120 to 128 atoms): 33 to 42 s each on one H200.", "PBEsol single point, with a search for lower electronic states, in the DFT code (128 atoms): 35 s on one H200.", "RPBE single point, with a search for lower electronic states, in the DFT code (128 atoms): 23 s on one H200.", "PBEsol single point, with a search for lower electronic states, in the DFT code, 4 runs (127 to 128 atoms): 105 to 200 s each on 16 vCPUs (AMD EPYC).", "RPBE single point, with a search for lower electronic states, in the DFT code, 4 runs (127 to 128 atoms): 136 to 144 s each on 16 vCPUs (AMD EPYC).", "r²SCAN single point, with a search for lower electronic states, in the DFT code (128 atoms): 265 s on 16 vCPUs (AMD EPYC)."]}